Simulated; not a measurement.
{"property": "local vibrational modes of a defect", "host": "bixbyite In₂O₃", "formula": "In2O3", "defect": "N on a site of O paired with a vacancy of In", "symbol": "N_O–v_In", "charge": "0", "space_group_of_the_host": "Ia-3", "series": ["Local modes of N on a site of O paired with another defect, in bixbyite In₂O₃", "Local modes of N_O–v_In in bixbyite In₂O₃, by charge", "Local modes of N_O–v_In(0) across hosts"], "method": "Every value is calculated by DFT, and not measured, in the plane-wave PAW program VASP 6.6.1, and is in the meta-GGA r²SCAN unless it's under another method's name. The cell has 80 sites, on the lattice of r²SCAN in our DFT code, with one mean-value k-point, a cutoff of 500 eV and the PAW files In_d, N_GW_new and O_GW_new. Each run began with a rough one in PBEsol. The form and spin that it starts from were the lowest at this charge in HSE06, in a search of many sites, shapes and spins in our DFT code, on an earlier build, in which this charge is stable for some Fermi levels. That leaves out states whose carrier spreads into the host's bands. Such a search misses a lower form in about 4% of cases. r²SCAN relaxed that start, and moved the light atom (N#1) by ±0.02 Å along three axes. The other force constants began as the perfect supercell's in r²SCAN, with guessed springs for new bonds. Those that a local mode needs were then calculated, by further moves along it, until at least 95% of it lay along calculated moves. That analysis is by our own code. To compare methods, the screened hybrid HSE06 and the GGAs PBEsol and RPBE were each set to relax the defect in that cell, and to move it there along the highest of those modes, up to three (only the highest of a degenerate set), allowing for a small change in their shape. All keep that one lattice. Each method's own would change its values. There is no dispersion term, spin–orbit coupling, temperature or zero-point expansion of the lattice.", "lab_check": "For modes of heavier atoms, r²SCAN passed a check against 45 measured lines in semiconductors, with none in an oxide. It found no mode for one. Its harmonic values of the rest were 2.0% off on average and 9% at worst, and its changes between defects in one host were 8% off, with the right sign in 269 of the 270 that were over 3%. HSE06 was about 2% off, and PBEsol and RPBE 3 to 4% too low. Over both H and heavier atoms, 45 isotope shifts were 4.6% off. Most of the measured lines were read in abstracts, reviews and tables, and no mode in a gap of the host's bands was among them.", "known_error": "In 95 defects in oxides, nitrides and other crystals with wide gaps, a cell of about twice this size changed local modes by 0.5% on average and 2.6% at most, but for one that relaxed otherwise. A 2×2×2 k-mesh changed those of about 120 defects by 0.2% on average and 3% at most. Harder PAW files at 950 eV changed 115 defects' modes by 0.5% on average and 7% at most. Moving every atom changed three defects' by at most 0.2%. A mode near a band's edge can count as local in one cell and not in another, and one can be missed if it's weakly localised, above all in a gap, or if it lies mostly on a displaced neighbour. Under 1,000 cm⁻¹ HSE06's values, which come from its forces, are now and then rough. ", "definitions": "A local mode here lies outside the perfect crystal's phonon bands (over 1% above their top, or in a gap and 2.5% clear of them), and has at least 30% of its kinetic energy on the light atoms and their neighbours. The defect's other atoms may have modes of their own, which are given apart, and only where they were calculated and lie over 2% above the bands. The point group is that of the atoms within about 3 Å of the defect, to 0.05 Å. Modes that it makes degenerate are given as one, at their mean, since the cell's shape and its k-points can split them, and can lower the point group too. Wavenumbers are harmonic unless they're called anharmonic, and are for each element's commonest isotope. Whether a mode shows in infrared absorption or Raman scattering isn't calculated. A light atom's force constants and own wavenumbers are with every other atom held, along its three principal axes, and aren't lines of a spectrum. Its quartiles are those of the wavenumbers among which its kinetic energy along that axis is shared once all atoms move. Inside the host's bands these are rough, since they rest mostly on the perfect crystal's force constants, and are no sharp lines. A small v is a vacancy.", "notes": ["The perfect host's force constants were calculated with the PAW file In_d_GW in place of In_d.", "PBEsol has no value for a mode that may mix strongly with others in that method, or that it found unstable."], "structure_in_r²SCAN": {"shape": "One N lies 0.81 Å from a 4-fold site of O, with 1 O at 1.25 Å and 1 In at 2.52 Å. A 6-fold site of In is empty, 1.77 Å from the N. Of the host's other atoms, these have drawn apart: In–O from 2.23 to 3.14 Å.", "point_group": "C1", "atoms_Å": {"N#1": "0.000 0.000 0.000", "O#2": "-0.827 -0.931 -0.006", "In#3": "-0.502 2.095 1.303"}, "largest_force_left_eV/Å": 0.009}, "electrons_in_r²SCAN": {"net_spin_μB": 2, "moments_in_the_atoms'_spheres_μB": {"N#1": 0.88, "O#2": 0.49}, "least_gap_within_one_spin_at_the_k_point_eV": 1.42, "energies_of_other_net_spins_above_it_unrelaxed_eV": {"0 μB, with every electron paired (opposed spins weren't tried, and may lie lower)": 0.7, "4 μB": 2.24}}, "top_of_the_host's_phonon_bands_in_r²SCAN": "628 cm⁻¹, from the force constants of a perfect cell of 160 sites. Those lack the long-range field of the longest longitudinal optical waves, which may lie higher, or in a gap. Without that field a gap among the optical bands can also close, and a mode in it then isn't listed.", "local_modes": [{"r²SCAN_wavenumber_cm⁻¹": 1453, "degeneracy": 1, "lies": "131% above the host's phonon bands", "motion": "It mainly stretches O#2–N#1.", "shares_of_its_kinetic_energy": {"N#1": 0.55, "O#2": 0.45}, "moves_for_a_longest_of_1": {"N#1": "0.66 0.75 0.02", "O#2": "-0.56 -0.63 -0.01"}, "changes_of_bonds_with_those_moves": {"N#1–O#2": 1.85, "N#1–In#3": -0.5}, "direction_of_N#1's_move": "4° from a ⟨110⟩ direction", "isotopes_in_r²SCAN": [{"change": "¹⁵N in place of ¹⁴N at N#1", "wavenumber_cm⁻¹": 1426, "shift_cm⁻¹": -26.7}, {"change": "¹⁸O in place of ¹⁶O at O#2", "wavenumber_cm⁻¹": 1416, "shift_cm⁻¹": -36.9}], "by_method_cm⁻¹": {"r²SCAN": 1453, "HSE06": 1555, "PBEsol": 1467, "RPBE": 1433}, "methods'_range_as_%_of_their_mean": 8.3}, {"r²SCAN_wavenumber_cm⁻¹": 268, "degeneracy": 1, "lies": "in the gap between the host's phonon bands, from 259 to 290 cm⁻¹, but so near them that the longest longitudinal optical waves, which the cell lacks, may reach it", "shares_of_its_kinetic_energy": {"N#1": 0.5, "O#2": 0.35}, "moves_for_a_longest_of_1": {"N#1": "0.76 -0.65 -0.05", "O#2": "-0.57 0.53 0.12"}, "changes_of_bonds_with_those_moves": {"N#1–In#3": 0.7}, "direction_of_N#1's_move": "5° from a ⟨110⟩ direction", "isotopes_in_r²SCAN": [{"change": "¹⁵N in place of ¹⁴N at N#1", "no_value": "It then mixes with other modes, or no longer counts as local."}, {"change": "¹⁸O in place of ¹⁶O at O#2", "no_value": "It then mixes with other modes, or no longer counts as local."}], "by_method_cm⁻¹": {"r²SCAN": 268, "HSE06": 263, "RPBE": 267}, "methods'_range_as_%_of_their_mean": 1.9}], "light_atoms_in_r²SCAN": [{"atom": "N#1", "neighbours_Å": {"O#2": 1.246, "In#3": 2.517}, "angle_between_them_°": 119, "principal_axes": [{"axis": "-0.67 -0.75 -0.02", "force_constant_eV/Å²": 60.2, "own_wavenumber_cm⁻¹": 1081, "quartiles_cm⁻¹": [120, 1450, 1450]}, {"axis": "-0.05 0.02 1.00", "force_constant_eV/Å²": 3.35, "own_wavenumber_cm⁻¹": 255, "quartiles_cm⁻¹": [230, 260, 260]}, {"axis": "-0.75 0.66 -0.05", "force_constant_eV/Å²": 2.82, "own_wavenumber_cm⁻¹": 234, "quartiles_cm⁻¹": [130, 270, 270]}]}], "bonds_by_method_Å": {"N#1–O#2": {"r²SCAN": 1.246, "HSE06": 1.232, "PBEsol": 1.236, "RPBE": 1.247}}, "host_crystal": {"primitive_cell_Å": ["5.0785 5.0785 5.0785", "5.0785 -5.0785 -5.0785", "-5.0785 5.0785 -5.0785"], "supercell_matrices": {"80 sites": [[1, 0, 1], [0, 1, 1], [-1, -1, 0]]}}, "run_times": ["r²SCAN relaxation, force constants and local modes, in VASP, in the small cell (79 atoms): 8,245 s on 16 vCPUs (AMD EPYC).", "HSE06 relaxation and displacements, in VASP, in the small cell (79 atoms): 8,596 s on 32 vCPUs (AMD EPYC).", "PBEsol relaxation and displacements, in VASP, in the small cell (79 atoms): 2,271 s on 16 vCPUs (Intel Xeon).", "RPBE relaxation and displacements, in VASP, in the small cell (79 atoms): 2,045 s on 16 vCPUs (AMD EPYC).", "r²SCAN single point at another spin, in VASP, in the small cell, 2 runs (79 atoms): 119 to 464 s each on 16 vCPUs (AMD EPYC)."]}